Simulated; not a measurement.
{"formula": "MgZr2F10", "space_group": "C2/c", "property": "Bader charges", "method": {"name": "r²SCAN, with Bader's analysis of the density", "program": "our DFT code", "known_error": "In our tests on over 100 crystals, our DFT code's and VASP's mean charges of an element differed by 0.01 e in the median, and by about 0.3 e at most, in perchlorates, where our DFT code's match a calculation with all the electrons."}, "notes": ["A Bader charge is not an oxidation state: in a salt it's usually smaller, and in an alloy it also counts how the atoms share the space.", "Our own script averages the atoms' charges, and gives any maximum of the density on a bond between two like atoms of a non-metal or metalloid to those atoms.", "The remaining notes are on the crystal's structure and ground state.", "The gap of a halide in r²SCAN is typically 25 to 35% too narrow, by our tests."], "structure": {"cell": {"a": 5.231, "b": 15.962, "c": 8.64, "beta": 107.22}, "sites": [["Mg", "4e", 0, 0.0581, 0.25], ["Zr", "8f", 0.1744, 0.353, 0.0574], ["F", "4e", 0, 0.3384, 0.25], ["F", "4e", 0, 0.8162, 0.25], ["F", "8f", 0.0898, 0.2237, 0.0562], ["F", "8f", 0.1707, 0.0727, 0.0814], ["F", "8f", 0.1826, 0.3712, 0.6022], ["F", "8f", 0.2394, 0.4637, 0.1743]], "relaxed_in": "r²SCAN", "starting_structure": "a guess, made by putting other elements into another crystal's structure, and relaxing or resizing it with learned potentials"}, "values": {"mean_charges_e": {"Mg": 1.81, "Zr": 2.91, "F": -0.76}, "mean_basin_volumes_Å3": {"Mg": 4.8, "Zr": 9.7, "F": 14.8}}, "ground_state": {"method": "r²SCAN", "program": "our DFT code", "energy_above_hull_meV_per_atom": 43, "magnetic_order": "none"}, "run_times": {"this_property": ["Our DFT code, r²SCAN single point with Bader charges (26 atoms, 160 k-points): 15 s on 16 vCPUs (AMD EPYC)."]}}